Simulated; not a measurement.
{"series": "Adsorption of single atoms on aminated monoclinic HfO₂(001), with 3.8 bridging NH₂ and 3.8 bridging OH per nm²", "what_changes": "the element", "about": "These values are gathered from the members' own records, and the series may have further members that aren't given here. A pair of members is compared in the methods that have both. The methods disagree on it if two put it in opposite orders, each by more than any stated margin, and it's otherwise too close to tell if one is within that margin. Signs are counted likewise. A percentage is null where the mean size is within the margin. Agreement between methods doesn't show that they're right.", "quantities": [{"quantity": "adsorption energy, in eV", "methods_and_checks": ["Plane-wave PAW DFT, with one adsorbate in a periodic slab's cell. A learned potential proposed the poses, r²SCAN+rVV10 relaxed the best, and the other functionals took its lowest structure, which they relaxed again on metals and left as it was elsewhere, so another form may be lower in them. Each value is for the lowest structure found in which the adsorbate stays whole, counted from the clean slab and the free adsorbate, and is negative for binding. A member that reacted in every start, or in effect in its lowest structure, is missing. Reactions weren't searched for and no barrier was calculated, so a member with no remark on a lower product may be only metastable too. Members can also differ in their cell, as each one's coverage shows, and unlike surfaces in their slab's thickness and in how fully they're ended."], "members": [{"member": "H", "note": "0.9 per nm²; H bonded to the surface's N at 1.03 Å, with 1 Hf–N bond of the slab opened; counted from a metastable form of the clean slab; on a denser k-mesh than usual; this state may have a partly filled band, so its energy may depend more than usual on the coverage; its class is unchecked against measurements; its own record has a doubt", "r²SCAN+rVV10": -0.49, "rev-vdW-DF2": -0.85, "RPBE-D3": -0.69}, {"member": "N", "note": "0.9 per nm²; N bonded to the surface's Hf at 2.13 Å, hydrogen-bonded, with 1 Hf–O and 1 O–H bonds of the slab opened, reaching below the outermost atoms; counted from a metastable form of the clean slab; the search also met a lower product of a reaction, at -2.76 eV in r²SCAN+rVV10; its class is unchecked against measurements", "r²SCAN+rVV10": -1.57, "rev-vdW-DF2": -1.91, "RPBE-D3": -1.66, "HSE06-D3": -1.64, "ωB97M-V": -1.43}, {"member": "O", "note": "0.9 per nm²; O bonded to the surface's Hf at 2.07 Å, with 1 Hf–N bond of the slab opened; counted from a metastable form of the clean slab; the search also met a lower product of a reaction, at -3.43 eV in r²SCAN+rVV10; its class is unchecked against measurements", "r²SCAN+rVV10": -3.09, "rev-vdW-DF2": -3.41, "RPBE-D3": -3.06, "HSE06-D3": -2.96, "ωB97M-V": -3.01}, {"member": "F", "note": "0.9 per nm²; F bonded to the surface's Hf at 2.13 Å, with 1 Hf–N bond of the slab opened; counted from a metastable form of the clean slab; its class is unchecked against measurements", "r²SCAN+rVV10": -3.31, "rev-vdW-DF2": -3.33, "RPBE-D3": -2.95, "HSE06-D3": -2.9, "ωB97M-V": -3.01}, {"member": "Cl", "note": "0.9 per nm²; Cl bonded to the surface's Hf at 2.60 Å; counted from a metastable form of the clean slab; its class is unchecked against measurements", "r²SCAN+rVV10": -1.57, "rev-vdW-DF2": -1.52, "RPBE-D3": -1.43, "HSE06-D3": -1.35, "ωB97M-V": -1.15}], "agreement": {"margin": 0.05, "all methods": {"on_each_member's_sign": {"agree": 5, "disagree": 0}, "on_each_pair's_order": {"agree": 8, "disagree": 1, "too_close_to_tell": 1}}, "rev-vdW-DF2 against r²SCAN+rVV10": {"on_each_member's_sign": {"agree": 5, "disagree": 0}, "on_each_pair's_order": {"agree": 8, "disagree": 1, "too_close_to_tell": 1}, "mean_difference": -0.198, "mean_absolute_difference_as_percent_of_the_mean_size": 10.9, "mean_absolute_difference_in_changes_between_members_as_percent_of_their_mean_size": 15.9}, "RPBE-D3 against r²SCAN+rVV10": {"on_each_member's_sign": {"agree": 5, "disagree": 0}, "on_each_pair's_order": {"agree": 8, "disagree": 1, "too_close_to_tell": 1}, "mean_difference": 0.048, "mean_absolute_difference_as_percent_of_the_mean_size": 8.2, "mean_absolute_difference_in_changes_between_members_as_percent_of_their_mean_size": 18.9}, "HSE06-D3 against r²SCAN+rVV10": {"on_each_member's_sign": {"agree": 4, "disagree": 0}, "on_each_pair's_order": {"agree": 4, "disagree": 1, "too_close_to_tell": 1}, "mean_difference": 0.173, "mean_absolute_difference_as_percent_of_the_mean_size": 8.7, "mean_absolute_difference_in_changes_between_members_as_percent_of_their_mean_size": 22.7}, "ωB97M-V against r²SCAN+rVV10": {"on_each_member's_sign": {"agree": 4, "disagree": 0}, "on_each_pair's_order": {"agree": 4, "disagree": 0, "too_close_to_tell": 2}, "mean_difference": 0.235, "mean_absolute_difference_as_percent_of_the_mean_size": 9.9, "mean_absolute_difference_in_changes_between_members_as_percent_of_their_mean_size": 17.5}}}]}